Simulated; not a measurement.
{"series": "Adsorption of oxidants on bare bixbyite In₂O₃(111)", "what_changes": "the oxidant", "about": "These values are gathered from the members' own records, and the series may have further members that aren't given here. A pair of members is compared in the methods that have both. The methods disagree on it if two put it in opposite orders, each by more than any stated margin, and it's otherwise too close to tell if one is within that margin. Signs are counted likewise. A percentage is null where the mean size is within the margin. Agreement between methods doesn't show that they're right.", "quantities": [{"quantity": "adsorption energy, in eV", "methods_and_checks": ["Plane-wave PAW DFT, with one adsorbate in a periodic slab's cell. A learned potential proposed the poses, r²SCAN+rVV10 relaxed the best, and the other functionals took its lowest structure, which they relaxed again on metals and left as it was elsewhere, so another form may be lower in them. Each value is for the lowest structure found in which the adsorbate stays whole, counted from the clean slab and the free adsorbate, and is negative for binding. A member that reacted in every start, or in effect in its lowest structure, is missing. Reactions weren't searched for and no barrier was calculated, so a member with no remark on a lower product may be only metastable too. Members can also differ in their cell, as each one's coverage shows, and unlike surfaces in their slab's thickness and in how fully they're ended."], "members": [{"member": "H2O", "note": "0.6 per nm²; O bonded to the surface's In at 2.35 Å, hydrogen-bonded", "r²SCAN+rVV10": -1.0, "rev-vdW-DF2": -0.83, "RPBE-D3": -0.68, "HSE06-D3": -0.92, "ωB97M-V": -0.95}, {"member": "H2O2", "note": "0.6 per nm²; O bonded to the surface's In at 2.36 Å, hydrogen-bonded; the search also met a lower product of a reaction, at -2.24 eV in r²SCAN+rVV10", "r²SCAN+rVV10": -1.26, "rev-vdW-DF2": -1.04, "RPBE-D3": -0.89, "HSE06-D3": -1.13, "ωB97M-V": -1.2}, {"member": "O2", "note": "0.6 per nm²; no bond to the surface; its class is unchecked against measurements", "r²SCAN+rVV10": -0.27, "rev-vdW-DF2": -0.17, "RPBE-D3": -0.14, "HSE06-D3": -0.16, "ωB97M-V": -0.22}, {"member": "O3", "note": "0.6 per nm²; O bonded to the surface's In at 2.32 Å; the search also met a lower product of a reaction, at -1.46 eV in r²SCAN+rVV10; its own record has a doubt", "r²SCAN+rVV10": -1.21, "rev-vdW-DF2": -0.63, "RPBE-D3": -0.35, "HSE06-D3": -0.96, "ωB97M-V": -1.08}, {"member": "N2O", "note": "0.6 per nm²; no bond to the surface", "r²SCAN+rVV10": -0.48, "rev-vdW-DF2": -0.34, "RPBE-D3": -0.34, "HSE06-D3": -0.44, "ωB97M-V": -0.54}, {"member": "CO2", "note": "0.6 per nm²; C bonded to the surface's O at 1.43 Å", "r²SCAN+rVV10": -0.82, "rev-vdW-DF2": -0.5, "RPBE-D3": -0.2, "HSE06-D3": -0.92, "ωB97M-V": -0.9}], "agreement": {"margin": 0.05, "all methods": {"on_each_member's_sign": {"agree": 6, "disagree": 0}, "on_each_pair's_order": {"agree": 9, "disagree": 2, "too_close_to_tell": 4}}, "rev-vdW-DF2 against r²SCAN+rVV10": {"on_each_member's_sign": {"agree": 6, "disagree": 0}, "on_each_pair's_order": {"agree": 13, "disagree": 1, "too_close_to_tell": 1}, "mean_difference": 0.255, "mean_absolute_difference_as_percent_of_the_mean_size": 30.4, "mean_absolute_difference_in_changes_between_members_as_percent_of_their_mean_size": 40.8}, "RPBE-D3 against r²SCAN+rVV10": {"on_each_member's_sign": {"agree": 6, "disagree": 0}, "on_each_pair's_order": {"agree": 11, "disagree": 2, "too_close_to_tell": 2}, "mean_difference": 0.407, "mean_absolute_difference_as_percent_of_the_mean_size": 48.4, "mean_absolute_difference_in_changes_between_members_as_percent_of_their_mean_size": 70.2}, "HSE06-D3 against r²SCAN+rVV10": {"on_each_member's_sign": {"agree": 6, "disagree": 0}, "on_each_pair's_order": {"agree": 11, "disagree": 0, "too_close_to_tell": 4}, "mean_difference": 0.085, "mean_absolute_difference_as_percent_of_the_mean_size": 14.1, "mean_absolute_difference_in_changes_between_members_as_percent_of_their_mean_size": 28.0}, "ωB97M-V against r²SCAN+rVV10": {"on_each_member's_sign": {"agree": 6, "disagree": 0}, "on_each_pair's_order": {"agree": 13, "disagree": 0, "too_close_to_tell": 2}, "mean_difference": 0.025, "mean_absolute_difference_as_percent_of_the_mean_size": 8.5, "mean_absolute_difference_in_changes_between_members_as_percent_of_their_mean_size": 19.3}}}]}